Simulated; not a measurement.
{"formula": "Y4GeBi2", "space_group": "I-42d", "property": "Bader charges", "method": {"name": "r²SCAN+rVV10, with Bader's analysis of the density", "program": "our DFT code", "known_error": "In our tests on over 100 crystals, our DFT code's and VASP's mean charges of an element differed by 0.01 e in the median, and by about 0.3 e at most, in perchlorates, where our DFT code's match a calculation with all the electrons."}, "notes": ["A Bader charge is not an oxidation state: in a salt it's usually smaller, and in an alloy it also counts how the atoms share the space.", "Our own script averages the atoms' charges, and gives any maximum of the density on a bond between two like atoms of a non-metal or metalloid to those atoms.", "Electrons between the atoms, as in an electride, count as an atom's unless the density has a maximum there.", "The values leave out spin–orbit coupling.", "The remaining notes are on the crystal's structure and ground state.", "r²SCAN+rVV10 can give a metal moments that are too large, or that the real one lacks, and can choose the wrong order."], "values": {"mean_charges_e": {"Y": 1.49, "Ge": -2.25, "Bi": -1.86}, "mean_basin_volumes_Å3": {"Y": 18.3, "Ge": 36.9, "Bi": 42.0}}, "structure": {"cell": {"a": 9.067, "c": 9.438}, "sites": [["Y", "16e", 0.0703, 0.1934, 0.2949], ["Ge", "4a", 0, 0, 0], ["Bi", "8d", 0.3876, 0.25, 0.125]], "relaxed_in": "r²SCAN+rVV10", "starting_structure": "a guess, made by putting other elements into a structure that a learned potential had relaxed, and scaling its cell"}, "ground_state": {"method": "r²SCAN+rVV10", "program": "our DFT code", "energy_above_hull_meV_per_atom": 49, "magnetic_order": "ferromagnetic"}, "run_times": {"this_property": ["Our DFT code, r²SCAN+rVV10 single point with Bader charges (14 atoms, 256 k-points, spin-polarised): 79 s on 16 vCPUs (AMD EPYC)."]}}